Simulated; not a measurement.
{"property": "segregation of a dopant, solute or vacancy to a planar fault", "host": "Cu", "host_structure": "fcc", "fault": "top of the slip by 1/2[1 -1 0] on (1 1 0)", "guest": "Be on a site of Cu", "series": ["Guests on sites of Cu at the top of the slip by 1/2[1 -1 0] on (1 1 0) in fcc Cu"], "definition": "A segregation energy is that of the cell with the guest at a site, less that with it at the reference, 10.8 Å from the fault's middle. A negative one means that the fault binds the guest. The crystal has slipped by 0.50 of the vector, where its energy is highest, so a negative one lowers the barrier to slip.", "method": "r²SCAN, with plane waves and PAW, in a fixed periodic cell of 136 sites, in which the faults lie 22 Å apart and the guest 8.8 Å from its images. The learned potential PET-MAD, which knows no charge, relaxed 15 starts, with the guest or its neighbours pushed off each site. r²SCAN relaxed every atom, from each ideal site, keeping each start's symmetry, with each atomic plane's centre held sideways. The plane waves faded out smoothly about a cutoff of 450 eV, with Gaussian smearing of 0.2 eV, and energies are taken to zero width. It was relaxed on 4×4×1 k-points, and its energy is on 7×7×2. The DFT code's search for lower electronic states ran on each final structure, on the coarser mesh, and included magnetic ones. PBEsol and RPBE repeated the main sites as single points on r²SCAN's structures, at 360 and 360 eV. The structures were scaled by 0.997 for PBEsol and 1.027 for RPBE, which brings the pure host to that functional's own volume. There is no spin–orbit coupling, and no vibration or temperature. Neighbours are listed out to 3.08 Å, or to 1.22 times the nearest one's distance if that is more.", "known_errors": "These segregation energies haven't been checked against measurements. Wider or longer cells, or denser k-meshes, moved the energies of ten substitutional solutes in nonmagnetic elemental metals by 0.005 eV (5%) on average, and at most by 0.02. Larger cells weren't tried in compounds. A search with three times the starts and no symmetry changed one of 13 cases drawn at random, none of them an interstitial, by over 0.01 eV. That was Ni in TiN, by 0.06, which can leave its site in several directions. A metal's expansion is an estimate, corrected by the finer mesh's stress and a guessed stiffness, and can differ by 0.05 Å from its relaxed structure's.", "segregation_energy_on_the_site_nearest_the_fault's_middle_eV": {"r2SCAN": -0.335, "PBEsol": -0.353, "RPBE": -0.337}, "agreement": "The methods agree on the sign. They span 0.018, or 5% of their mean size.", "sites": [{"height_ang": -0.75, "segregation_energy_eV": {"r2SCAN": -0.335, "PBEsol": -0.353, "RPBE": -0.337}, "r2SCAN": {"without_the_guest": {"neighbours_ang": "2 Cu at 2.328, 1 Cu at 2.465, 4 Cu at 2.476, 2 Cu at 2.528, 2 Cu at 2.932", "bader_charge_e": -0.02}, "neighbours_ang": "2 Cu at 2.224, 1 Cu at 2.231, 4 Cu at 2.342, 2 Cu at 2.407", "move_off_the_site_ang": 0.27, "segregation_on_the_coarser_mesh_eV": -0.328}}, {"height_ang": -1.9, "segregation_energy_eV": {"r2SCAN": -0.039, "PBEsol": -0.044, "RPBE": -0.035}, "r2SCAN": {"without_the_guest": {"neighbours_ang": "4 Cu at 2.476, 2 Cu at 2.528, 4 Cu at 2.551, 1 Cu at 2.557, 2 Cu at 2.932", "bader_charge_e": 0.01}, "neighbours_ang": "4 Cu at 2.428, 1 Cu at 2.479, 6 Cu at 2.502, 2 Cu at 3.010", "move_off_the_site_ang": 0.06, "bader_charge_e": 1.34, "segregation_on_the_coarser_mesh_eV": -0.042}}, {"height_ang": -3.21, "segregation_energy_eV": {"r2SCAN": -0.029}, "r2SCAN": {"without_the_guest": {"neighbours_ang": "1 Cu at 2.465, 1 Cu at 2.514, 4 Cu at 2.520, 2 Cu at 2.528, 4 Cu at 2.551", "bader_charge_e": 0.0}, "neighbours_ang": "1 Cu at 2.380, 1 Cu at 2.463, 4 Cu at 2.484, 2 Cu at 2.491, 4 Cu at 2.530", "move_off_the_site_ang": 0.01, "bader_charge_e": 1.3, "segregation_on_the_coarser_mesh_eV": -0.031}}, {"height_ang": -9.52, "segregation_energy_eV": {"r2SCAN": -0.006}, "r2SCAN": {"without_the_guest": {"neighbours_ang": "12 Cu at 2.529", "bader_charge_e": 0.0}, "neighbours_ang": "2 Cu at 2.490, 10 Cu at 2.494", "move_off_the_site_ang": 0.0, "bader_charge_e": 1.27, "segregation_on_the_coarser_mesh_eV": -0.004}}, {"height_ang": 10.78, "role": "the reference", "stands_at_eV": 0.0, "r2SCAN": {"without_the_guest": {"neighbours_ang": "12 Cu at 2.529", "bader_charge_e": 0.0}, "neighbours_ang": "2 Cu at 2.489, 10 Cu at 2.495", "move_off_the_site_ang": 0.0, "bader_charge_e": 1.27}}], "relaxation_volume_at_the_reference_from_the_cell's_pressure_r2SCAN_ang3": -2.8, "clean_fault_r2SCAN": {"energy_mJ_per_m2": 772, "expansion_along_the_normal_ang": 0.07, "volume_for_each_site_ang3": 11.47}, "perfect_crystal_r2SCAN": {"space_group": "Fm-3m (225)", "unstrained_cell_to_which_the_indices_refer": {"a_ang": 3.576, "b_ang": 3.576, "c_ang": 3.576, "alpha": 90.0, "beta": 90.0, "gamma": 90.0}, "bulk_modulus_at_fixed_shape_and_sites_GPa": 162}, "structures_r2SCAN": {"about": "The atoms are those nearest the guest, in Å from it, with z along the fault's normal.", "cell_ang": [[5.057, -7.151, 0.0], [5.057, 7.151, 0.0], [0.0, -1.788, 21.56]], "at_a_height_of_-0.75_ang": ["Be 0.000 0.000 0.000", "Cu 0.000 -1.572 1.573", "Cu 0.000 1.572 1.575", "Cu 0.000 -0.002 -2.231", "Cu 1.240 1.781 -0.879", "Cu -1.240 1.781 -0.879", "Cu -1.239 -1.784 -0.880", "Cu 1.239 -1.784 -0.880", "Cu 2.390 -0.002 0.290", "Cu -2.390 -0.002 0.290", "Cu 1.301 -0.001 2.935", "Cu -1.301 -0.001 2.935", "Cu 2.523 -0.001 -2.181", "Cu -2.523 -0.001 -2.181", "Cu 0.000 3.564 0.318", "Cu 0.000 -3.568 0.322", "Cu 2.572 1.781 1.756", "Cu -2.570 -1.785 1.756", "Cu -2.572 1.781 1.756", "Cu 2.570 -1.785 1.756", "Cu 1.262 1.796 -3.440", "Cu -1.262 1.796 -3.440", "Cu -1.262 -1.800 -3.439", "Cu 1.262 -1.800 -3.439", "Cu 0.000 3.591 -2.171", "Cu 0.000 -3.595 -2.168", "Cu 3.783 1.772 -0.850", "Cu -3.783 1.772 -0.850", "Cu -2.528 -3.577 0.271", "Cu 2.528 -3.577 0.271"], "at_the_reference": ["Be 0.000 0.000 0.000", "Cu 0.000 0.000 -2.489", "Cu 0.000 0.000 2.489", "Cu 1.248 -1.765 1.244", "Cu 1.248 1.765 -1.244", "Cu -1.248 -1.765 1.244", "Cu -1.248 1.765 -1.244", "Cu 1.247 -1.766 -1.245", "Cu 1.247 1.766 1.245", "Cu 2.495 0.000 0.000", "Cu -1.247 -1.766 -1.245", "Cu -2.495 0.000 0.000", "Cu -1.247 1.766 1.245", "Cu 2.529 0.000 -2.527", "Cu 2.529 0.000 2.527", "Cu -2.529 0.000 -2.527", "Cu -2.529 0.000 2.527", "Cu 0.000 3.581 -0.001", "Cu 0.000 -3.581 0.001", "Cu 1.263 -1.786 3.783", "Cu 1.263 -1.787 -3.783", "Cu 1.263 1.787 3.783", "Cu 1.263 1.786 -3.783", "Cu -1.263 -1.786 3.783", "Cu -1.263 -1.787 -3.783", "Cu -1.263 1.787 3.783", "Cu -1.263 1.786 -3.783", "Cu 0.000 -3.573 2.521", "Cu 0.000 3.573 -2.521", "Cu 0.000 3.573 2.520"]}, "run_times": ["r²SCAN relaxation of the perfect crystal, in the DFT code (1 atoms): 12 s on 8 vCPUs (AMD EPYC).", "r²SCAN single points of the perfect crystal, in the DFT code (17 atoms): 338 s on 8 vCPUs (AMD EPYC).", "r²SCAN relaxations and single points along a slip, in the DFT code (17 atoms): 1,095 s on 16 vCPUs (AMD EPYC).", "a search of a guest's sites and forms on the learned potential PET-MAD (136 atoms): 56 s on 16 vCPUs (AMD EPYC).", "r²SCAN runs of the wide cell without a guest, in the DFT code, 2 runs (136 atoms): 255 to 1,100 s each on 16 vCPUs (AMD EPYC 9755, Intel Xeon).", "r²SCAN relaxation and single point of a guest at one site, in the DFT code, 5 runs (136 atoms): 1,511 to 4,225 s each on 16 vCPUs (AMD EPYC, AMD EPYC 9755, Intel Xeon, Intel Xeon 6975P-C).", "PBEsol search for the perfect crystal's volume, in the DFT code (1 atoms): 4 s on 8 vCPUs (AMD EPYC).", "PBEsol single points on r²SCAN's structures, in the DFT code, 3 runs (136 atoms): 510 to 1,009 s each on 16 vCPUs (AMD EPYC, Intel Xeon 6975P-C).", "RPBE search for the perfect crystal's volume, in the DFT code (1 atoms): 6 s on 8 vCPUs (AMD EPYC).", "RPBE single points on r²SCAN's structures, in the DFT code, 3 runs (136 atoms): 1,114 to 1,633 s each on 16 vCPUs (Intel Xeon, Intel Xeon Platinum 8488C)."]}